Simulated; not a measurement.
{"material": "P4₂/mnm IrO₂(101) on Ibam SiSe₂(110)", "family": "metals on semiconductors and insulators", "design": {"substrate": "SiSe2", "film": "IrO2", "fit": 1}, "method": "One abrupt interface between two stoichiometric slabs in vacuum, at 0 K, with the film strained to the substrate. Indices are on the axes of each space group's standard setting. Each crystal was relaxed beforehand in r²SCAN+rVV10 in VASP. The learned potential PET-MAD ranked its faces and endings, and with D3 chose the arrangement, and but for magnetic metals and some other magnets set the film's thinning and inner displacements and each slab's far face, which DFT holds as they are. r²SCAN+rVV10 in our DFT code (PAW, 480 eV, dipole correction) relaxed up to 6 Å on each side of the interface, and the same atoms of each slab alone, for up to three pairs of endings. The values are those of the pair with the highest work of separation less the cost of its two cuts, which is the potential's less what the bare slabs gain in DFT. Band edges are those of the unstrained bulk crystals in HSE06, plus any spin–orbit shift from r²SCAN in VASP, lined up by the atoms' potentials in each slab's middle, and followed to the interface along any field there.", "check_against_measurements": {"summary": "The barriers were compared with published measurements on 249 pairs, whatever face was measured and with a pair's two barriers related by its measured gap, and were 0.45 eV off for electrons and 0.53 for holes (root mean square), with the largest misses on wide gaps. Their differences between two substrates under one metal beat predicting none, though for electrons only narrowly without the gaps of over 5 eV, but those between two metals on one substrate didn't: they were 0.44 eV off against 0.38, though 70% of those measured at 0.2 eV or more had the right sign. The works were compared with those of 62 pairs, mostly from liquid drops on ceramics or glass and then raised by 28% (the median by which the solid metals' calculated surface energies exceed their liquids' measured surface tensions), and were 0.76 J/m² too high on average, most of all on nitrides, SiC and diamond, and their differences were worse than predicting none (1.04 against 0.54 J/m²). The dipole is unchecked. Where two metals' barriers were calculated to differ by 0.65 eV or more, the measured difference was typically a third of that, so a ranking of metals is the calculation's, and may not hold in real contacts. The 25 electron barriers that were calculated at 0.6 eV or less, with 1.5 eV or more for holes, were 0.5 eV too low on average. About a fifth of the library was added after this comparison: most of its magnets, ordered alloys and semimetals, every crystal of over 24 atoms, and those with Pr, Nd or a noble gas. Eleven electron barriers with those metals, seven of them Cr's, were then 0.77 eV off, or 0.43 without Cr on BN, which was 2.2 eV too low. Three more were stopped unfinished.", "properties": {"electron barrier": {"bar": "missed, with an error in a change of substrate of 0.63 eV, against a bar of 0.40 and 1.31 for predicting no change", "least_change_taken_as_resolved": "0.65 eV"}, "hole barrier": {"bar": "missed, with an error in a change of substrate of 0.80 eV, against a bar of 0.40 and 1.71 for predicting no change", "least_change_taken_as_resolved": "0.8 eV"}}, "failed": {"a barrier's change between two metals on one substrate": "an error of 0.44 eV, against a bar of 0.40 and 0.38 for predicting no change", "work of separation": "an error in a change of 1.04 J/m², against a bar of 0.45 and 0.54 for predicting no change"}}, "known_limit": "Against measurements of liquid metals on crystals with a gap, this method's works of separation did worse than predicting no change. They are those of ideal, clean faces, and can be many times the measured ones, above all on diamond, SiC and nitrides. Our DFT code often warns that a k-mesh, which is shifted off Γ, lacks the crystal's symmetry. For 107 bulk crystals with that warning, the HSE06 gaps were within 0.1 eV of VASP's. Its effect on the slabs is untested.", "warnings": ["Nothing tests how far the two crystals would react in time, or whether this interface could be grown. Other faces, endings or oxygen contents can give very different values."], "caution": "Some of these results are doubtful; see the notes after them.", "substrate": {"formula": "SiSe2", "space_group": "Ibam", "lattice_lengths_A": [6.008, 9.642, 5.851], "face": "(110)", "cells_in_the_ending": 1, "outer_planes_before_relaxing": "Se, Se at 1.3 Å, Si₂ at 1.7 Å, Se at 2.2 Å", "on_the_relaxed_bare_face": "each element's outermost atom lies at a depth of 0.0 Å for Se and 1.7 Å for Si", "hse06_gap_eV": 2.66, "r2scan_rvv10_gap_without_spin_orbit_coupling_eV": 2.04, "spin_orbit_coupling_included": true, "bare_ionisation_energy_eV": 6.19, "bare_electron_affinity_eV": 3.53}, "film": {"formula": "IrO2", "space_group": "P4_2/mnm", "lattice_lengths_A": [4.47, 4.47, 3.159], "face": "(101)", "cells_in_the_ending": 1, "outer_planes_before_relaxing": "O₂, Ir₂ at 0.8 Å, O₂ at 1.6 Å, O₂ at 2.6 Å", "on_the_relaxed_bare_face": "each element's outermost atom lies at a depth of 0.0 Å for O and 0.8 Å for Ir", "note": "The lattice lengths are the unstrained crystal's, and the bare levels the strained film's.", "bare_work_function_eV": 5.39}, "fit": "4 cells of IrO₂(101) on 3 of SiSe₂(110), with [12-1] along [1-13], in 99.7 Å² and 192 atoms; the film is strained by +3.8% and −1.8% in the plane and −0.6% along its normal", "values": {"electron_barrier_eV": 1.48, "hole_barrier_eV": 1.18, "work_of_separation_J_per_m2": 0.95, "shortest_distance_across_A": 1.65, "interface_dipole_eV": 0.38}, "standard_errors": {}, "definitions": {"electron_barrier_eV": "The substrate's conduction edge less the Fermi level.", "hole_barrier_eV": "The Fermi level less the substrate's valence edge.", "work_of_separation_J_per_m2": "The energy to part the interface into two relaxed slabs, with the film still strained.", "shortest_distance_across_A": "The shortest distance between an atom of the substrate and one of the film.", "interface_dipole_eV": "How far joining raises the film's levels against the substrate's, from where a common vacuum level puts them."}, "search": ["the learned potential PET-MAD, with D3's dispersion, relaxed 32 placings, and has a work of separation of 0.27 J/m² for this one", "SiSe₂ ends, before relaxing and in one cell of its face, in Se, Se at 1.3 Å, Si₂ at 1.7 Å, Se at 2.2 Å", "IrO₂ ends, before relaxing and in one cell of its face, in O₂, Ir₂ at 0.8 Å, O₂ at 1.6 Å, O₂ at 2.6 Å"], "other_endings": [], "bonding": "shortest distance across 1.65 Å (O–Si, the film's atom first); contacts within 1.17 times their covalent radii and 0.7 Å of both atoms' shortest: O–Si 2.0 per nm² at 1.65–1.68 Å, Ir–Se 4.0 per nm² at 2.44–2.56 Å", "structure": {"cell_A": [[-8.776, -5.68, 0.0], [8.776, -5.68, 0.0], [0.0, 0.0, 46.08]], "symbols": "Se Se Si Si Se Se Se Se Si Si Se Se Se Se Si Si Se Se Se Se Si Si Se Se Se Se Si Si Se Se Se Se Si Si Se Se Se Se Si Si Se Se Se Se Si Si Se Se Se Se Si Si Se Se Se Se Si Si Se Se Se Se Si Si Se Se Se Se Si Si Se Se O O Ir Ir O O O O Ir Ir O O O O Ir Ir O O O O Ir Ir O O O O Ir Ir O O O O Ir Ir O O O O Ir Ir O O O O Ir Ir O O O O Ir Ir O O O O Ir Ir O O O O Ir Ir O O O O Ir Ir O O O O Ir Ir O O O O Ir Ir O O O O Ir Ir O O O O Ir Ir O O O O Ir Ir O O O O Ir Ir O O O O Ir Ir O O O O Ir Ir O O", "substrate_atoms": 72, "positions_from_the_learned_potential_A": [[-2.94, -2.11, 6.87], [-0.02, -0.12, 8.21], [4.37, -7.51, 8.6], [-1.48, -1.83, 8.6], [-0.02, -3.54, 8.95], [5.83, -7.23, 10.32], [-2.93, -5.34, 11.99], [0.0, -3.31, 13.26], [1.46, -5.01, 13.71], [-1.46, -5.01, 13.71], [5.85, -6.7, 14.17], [-2.93, -4.67, 15.44], [0.0, -2.84, 17.09], [5.85, -6.49, 18.36], [-1.46, -2.5, 18.81], [4.39, -8.18, 18.81], [-2.93, -4.2, 19.27], [0.0, -2.17, 20.53], [6.22, -6.01, 22.42], [-2.69, -4.07, 23.28], [-1.41, -5.84, 23.94], [1.56, -5.78, 23.84], [0.13, -1.53, 24.94], [0.16, -5.22, 25.6], [2.91, -2.11, 6.87], [-2.94, -5.8, 8.21], [1.44, -1.83, 8.6], [-4.41, -7.51, 8.6], [-2.95, -9.22, 8.95], [-5.87, -7.23, 10.32], [2.93, -5.34, 11.99], [-2.93, -8.99, 13.26], [7.31, -5.01, 13.71], [4.39, -5.01, 13.71], [-5.85, -6.7, 14.17], [2.93, -4.67, 15.44], [-2.93, -8.52, 17.09], [-5.85, -6.49, 18.36], [-4.39, -8.18, 18.81], [1.46, -2.5, 18.81], [2.93, -4.2, 19.27], [-2.93, -7.85, 20.53], [-6.04, -5.97, 22.36], [2.95, -4.12, 23.16], [4.35, -5.83, 23.7], [7.35, -5.6, 24.4], [-2.93, -7.46, 24.27], [5.4, -5.07, 25.58], [-0.02, -7.79, 6.87], [2.91, -5.8, 8.21], [-1.48, -7.51, 8.6], [1.44, -7.51, 8.6], [2.9, -9.22, 8.95], [-0.02, -7.23, 10.32], [0.0, -11.02, 11.99], [2.93, -8.99, 13.26], [-4.39, -5.01, 13.71], [-7.31, -5.01, 13.71], [-0.0, -6.7, 14.17], [0.0, -10.35, 15.44], [2.93, -8.52, 17.09], [-0.0, -6.49, 18.36], [1.46, -8.18, 18.81], [-1.46, -8.18, 18.81], [0.0, -9.88, 19.27], [2.93, -7.85, 20.53], [0.04, -6.24, 22.24], [0.04, -9.52, 24.2], [-7.18, -5.53, 24.33], [-4.25, -5.66, 23.74], [2.96, -7.54, 24.16], [-5.33, -4.97, 25.58], [0.24, -3.19, 39.21], [-0.17, -6.03, 39.21], [-0.93, -4.48, 38.41], [1.01, -7.32, 38.41], [2.02, -5.67, 37.65], [2.44, -2.83, 37.64], [0.3, -7.07, 36.62], [-0.22, -4.23, 36.62], [-1.08, -8.26, 35.86], [1.16, -5.42, 35.86], [1.98, -3.77, 35.07], [2.49, -6.61, 35.07], [0.31, -5.23, 34.06], [-0.23, -8.07, 34.05], [-1.06, -6.4, 33.28], [1.14, -3.56, 33.28], [1.98, -7.58, 32.49], [2.49, -4.75, 32.48], [0.28, -3.36, 31.5], [-0.2, -6.19, 31.49], [-1.04, -4.55, 30.69], [1.13, -7.37, 30.69], [2.0, -5.73, 29.87], [2.49, -2.91, 29.94], [0.28, -7.13, 28.9], [-0.18, -4.34, 28.89], [-1.16, -2.7, 28.15], [1.21, -5.53, 28.04], [2.05, -3.92, 27.31], [2.44, -6.83, 27.32], [-4.15, -3.19, 39.21], [-4.56, -6.03, 39.21], [-5.32, -4.48, 38.41], [-3.38, -7.32, 38.41], [-2.37, -5.67, 37.65], [-1.95, -2.83, 37.64], [-4.09, -7.07, 36.62], [-4.6, -4.23, 36.62], [3.31, -2.58, 35.86], [-3.23, -5.42, 35.86], [-2.41, -3.77, 35.07], [-1.9, -6.61, 35.07], [-4.08, -5.23, 34.06], [-4.62, -8.07, 34.05], [-5.44, -6.4, 33.28], [-3.25, -3.56, 33.28], [-2.41, -7.58, 32.49], [-1.9, -4.75, 32.49], [-4.1, -3.35, 31.49], [-4.6, -6.19, 31.5], [-5.43, -4.54, 30.7], [-3.28, -7.38, 30.7], [-2.41, -5.74, 29.92], [-1.91, -2.92, 29.93], [-4.16, -7.15, 28.92], [-4.59, -4.32, 28.9], [3.2, -8.35, 28.15], [-3.17, -5.51, 28.13], [-2.36, -3.96, 27.33], [-1.93, -6.79, 27.39], [4.63, -3.19, 39.21], [4.22, -6.03, 39.21], [3.46, -4.48, 38.41], [5.4, -7.32, 38.41], [6.41, -5.67, 37.65], [-1.95, -8.51, 37.64], [4.68, -7.07, 36.62], [4.17, -4.23, 36.62], [3.31, -8.26, 35.86], [5.55, -5.42, 35.86], [-2.41, -9.45, 35.07], [6.88, -6.61, 35.07], [4.7, -5.23, 34.06], [4.16, -8.07, 34.05], [3.33, -6.4, 33.28], [-3.25, -9.24, 33.28], [-2.42, -1.9, 32.48], [6.87, -4.75, 32.51], [4.68, -3.35, 31.49], [4.18, -6.2, 31.48], [3.36, -4.55, 30.68], [5.51, -7.38, 30.68], [6.34, -5.72, 29.93], [-1.89, -8.55, 29.97], [4.66, -7.17, 28.86], [4.22, -4.32, 28.88], [3.21, -2.67, 28.16], [5.65, -5.53, 28.07], [-2.24, -9.58, 27.41], [6.89, -6.82, 27.37], [0.24, -8.87, 39.21], [-0.17, -0.35, 39.21], [-0.93, -10.16, 38.41], [1.01, -1.64, 38.41], [-6.75, -5.67, 37.65], [2.44, -8.51, 37.64], [0.3, -1.39, 36.62], [-0.22, -9.91, 36.62], [-1.08, -2.58, 35.86], [-7.61, -5.42, 35.86], [1.98, -9.45, 35.07], [-6.29, -6.61, 35.07], [0.31, -10.91, 34.06], [-0.23, -2.39, 34.05], [-1.06, -0.72, 33.28], [1.14, -9.24, 33.28], [1.98, -1.91, 32.5], [-6.28, -4.74, 32.5], [0.29, -9.01, 31.5], [-0.22, -0.51, 31.5], [-1.05, -10.22, 30.72], [1.11, -1.71, 30.71], [-6.8, -5.75, 29.96], [2.5, -8.57, 29.95], [0.22, -1.49, 28.96], [-0.18, -9.98, 28.98], [-1.13, -8.31, 28.21], [-7.6, -5.51, 28.2], [1.89, -9.59, 27.43], [-6.46, -6.83, 27.41]], "relaxed_positions_A": [[-2.94, -2.11, 6.87], [-0.02, -0.12, 8.21], [4.37, -7.51, 8.6], [-1.48, -1.83, 8.6], [-0.02, -3.54, 8.95], [5.83, -7.23, 10.32], [-2.93, -5.34, 11.99], [0.0, -3.31, 13.26], [1.46, -5.01, 13.71], [-1.46, -5.01, 13.71], [5.85, -6.7, 14.17], [-2.93, -4.67, 15.44], [0.0, -2.84, 17.09], [5.85, -6.49, 18.36], [-1.46, -2.5, 18.81], [4.39, -8.18, 18.81], [-2.93, -4.2, 19.27], [0.0, -2.17, 20.53], [6.25, -4.98, 23.87], [-2.98, -3.02, 22.78], [-1.49, -4.58, 23.53], [1.43, -4.5, 23.56], [0.27, -0.4, 25.87], [-0.09, -3.77, 25.12], [2.91, -2.11, 6.87], [-2.94, -5.8, 8.21], [1.44, -1.83, 8.6], [-4.41, -7.51, 8.6], [-2.95, -9.22, 8.95], [-5.87, -7.23, 10.32], [2.93, -5.34, 11.99], [-2.93, -8.99, 13.26], [7.31, -5.01, 13.71], [4.39, -5.01, 13.71], [-5.85, -6.7, 14.17], [2.93, -4.67, 15.44], [-2.93, -8.52, 17.09], [-5.85, -6.49, 18.36], [-4.39, -8.18, 18.81], [1.46, -2.5, 18.81], [2.93, -4.2, 19.27], [-2.93, -7.85, 20.53], [-6.41, -4.77, 23.5], [2.98, -3.03, 22.76], [4.15, -4.18, 24.4], [7.36, -4.52, 25.8], [-2.92, -6.14, 24.35], [4.44, -2.7, 26.04], [-0.02, -7.79, 6.87], [2.91, -5.8, 8.21], [-1.48, -7.51, 8.6], [1.44, -7.51, 8.6], [2.9, -9.22, 8.95], [-0.02, -7.23, 10.32], [0.0, -11.02, 11.99], [2.93, -8.99, 13.26], [-4.39, -5.01, 13.71], [-7.31, -5.01, 13.71], [0.0, -6.7, 14.17], [0.0, -10.35, 15.44], [2.93, -8.52, 17.09], [0.0, -6.49, 18.36], [1.46, -8.18, 18.81], [-1.46, -8.18, 18.81], [0.0, -9.88, 19.27], [2.93, -7.85, 20.53], [0.01, -5.5, 22.08], [-0.04, -8.3, 25.82], [-6.98, -4.15, 25.71], [-4.28, -4.35, 24.11], [2.79, -6.0, 24.54], [-4.84, -2.91, 25.84], [0.26, -3.54, 39.27], [-0.15, -6.38, 39.27], [-0.91, -4.83, 38.48], [1.03, -7.67, 38.48], [2.04, -6.01, 37.71], [2.46, -3.17, 37.71], [0.31, -7.41, 36.68], [-0.2, -4.58, 36.68], [-1.07, -8.61, 35.93], [1.18, -5.77, 35.93], [2.0, -4.12, 35.13], [2.51, -6.96, 35.13], [0.33, -5.58, 34.12], [-0.22, -8.42, 34.12], [-1.04, -6.74, 33.35], [1.15, -3.9, 33.35], [2.0, -7.94, 32.57], [2.52, -5.09, 32.57], [0.29, -3.7, 31.57], [-0.19, -6.54, 31.57], [-1.02, -4.9, 30.78], [1.14, -7.74, 30.8], [1.98, -6.07, 30.08], [2.48, -3.27, 30.01], [0.28, -7.44, 29.04], [-0.16, -4.68, 28.99], [-1.18, -3.09, 28.21], [1.29, -5.86, 28.26], [2.03, -4.34, 27.48], [2.43, -7.14, 27.51], [-4.13, -3.54, 39.27], [-4.54, -6.38, 39.27], [-5.3, -4.83, 38.48], [-3.36, -7.67, 38.48], [-2.35, -6.01, 37.71], [-1.93, -3.17, 37.71], [-4.08, -7.41, 36.68], [-4.59, -4.58, 36.68], [3.32, -2.93, 35.93], [-3.21, -5.77, 35.93], [-2.39, -4.12, 35.13], [-1.88, -6.96, 35.13], [-4.06, -5.58, 34.12], [-4.6, -8.42, 34.12], [-5.43, -6.74, 33.35], [-3.23, -3.9, 33.35], [-2.39, -7.94, 32.56], [-1.88, -5.1, 32.57], [-4.09, -3.69, 31.57], [-4.58, -6.54, 31.56], [-5.43, -4.9, 30.77], [-3.25, -7.75, 30.77], [-2.41, -6.1, 30.04], [-1.91, -3.28, 30.01], [-4.12, -7.52, 29.0], [-4.55, -4.7, 28.98], [3.35, -8.74, 28.21], [-3.13, -5.9, 28.24], [-2.37, -4.36, 27.46], [-1.94, -7.12, 27.46], [4.65, -3.54, 39.27], [4.23, -6.38, 39.27], [3.47, -4.83, 38.48], [5.41, -7.67, 38.48], [6.43, -6.01, 37.71], [-1.93, -8.85, 37.71], [4.7, -7.41, 36.68], [4.19, -4.58, 36.68], [3.32, -8.61, 35.93], [5.57, -5.77, 35.93], [-2.39, -9.8, 35.13], [6.89, -6.96, 35.13], [4.72, -5.58, 34.12], [4.17, -8.42, 34.12], [3.35, -6.74, 33.35], [-3.23, -9.58, 33.35], [-2.39, -2.26, 32.57], [6.89, -5.09, 32.55], [4.7, -3.7, 31.56], [4.21, -6.52, 31.57], [3.37, -4.88, 30.77], [5.52, -7.73, 30.79], [6.4, -6.1, 30.0], [-1.9, -8.93, 29.96], [4.63, -7.49, 29.05], [4.24, -4.68, 28.96], [3.3, -3.06, 28.16], [5.57, -5.98, 28.22], [-2.2, -10.1, 27.24], [6.75, -7.25, 27.42], [0.26, -9.22, 39.27], [-0.15, -0.7, 39.27], [-0.91, -10.51, 38.48], [1.03, -1.99, 38.48], [-6.74, -6.01, 37.71], [2.46, -8.85, 37.71], [0.31, -1.73, 36.68], [-0.2, -10.26, 36.68], [-1.07, -2.93, 35.93], [-7.6, -5.77, 35.93], [2.0, -9.8, 35.13], [-6.27, -6.96, 35.13], [0.33, -11.26, 34.12], [-0.22, -2.74, 34.12], [-1.04, -1.06, 33.35], [1.15, -9.58, 33.35], [1.99, -2.25, 32.56], [-6.27, -5.1, 32.56], [0.3, -9.37, 31.57], [-0.2, -0.84, 31.56], [-1.03, -10.55, 30.74], [1.13, -2.07, 30.79], [-6.79, -6.11, 30.02], [2.48, -8.94, 30.02], [0.21, -1.88, 29.02], [-0.14, -10.34, 28.95], [-0.99, -8.65, 28.17], [-7.66, -6.01, 28.2], [2.08, -10.09, 27.35], [-6.36, -7.18, 27.47]], "largest_force_eV_per_A": 0.056}, "notes_on_the_results": {"warnings": ["The joined cell has rearranged, moving an atom of Se in SiSe₂ by 3.0 Å, and another search could end elsewhere.", "The crystals have begun to react or mix, and the values include that. These atoms have lost at least half of their shortest bonds to their own crystal, and are bonded to the other: 1 Se of SiSe₂ (from Si to Ir)."]}, "run_times": ["structure search with the learned potential PET-MAD and D3 (192 atoms): 500 s on 16 vCPUs (Intel Xeon).", "r²SCAN+rVV10 potentials and edges of a bulk crystal in our DFT code (6 atoms): 6 s on 16 vCPUs (AMD EPYC).", "HSE06 band edges of a bulk crystal in our DFT code (6 atoms): 11 s on 16 vCPUs (AMD EPYC).", "r²SCAN+rVV10 relaxation of a slab in our DFT code, 4 runs (72 to 192 atoms): 56 to 1,570 s each on 16 vCPUs (AMD EPYC).", "r²SCAN+rVV10 single point of a slab in our DFT code (192 atoms): 349 s on 60 vCPUs (AMD EPYC).", "r²SCAN+rVV10 single point of a slab in our DFT code, 2 runs (72 to 120 atoms): 121 to 159 s each on 16 vCPUs (AMD EPYC)."]}